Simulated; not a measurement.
{"property": "energy of slip along a plane", "host": "ZrC", "host_structure": "rock-salt", "slip": "slip by 1/6[-1 -1 2] on (1 1 1)", "series": ["The slip by 1/6[-1 -1 2] on (1 1 1) in rock-salt crystals", "Slip in rock-salt ZrC"], "definition": "It's the generalised stacking-fault energy: the excess over the perfect crystal, for each unit of area, as the crystal above a plane slips on that below. Its highest value is the unstable fault energy, and isn't a dislocation's Peierls barrier. On the straight path the atoms and the cell relax only along the normal. On the free path they also relax sideways, at right angles to the vector. No atom relaxes along the vector, and the plane keeps its smallest cell, so a lower route may exist.", "method": "r²SCAN, with plane waves and PAW, in a leaning periodic cell of 16 atoms with no vacuum, and one slip plane in its 22 Å. The learned potential PET-MAD mapped 77 shifts, up to 0.7 Å to either side of the straight path. Its lowest route gave the free path's starts. The plane waves faded out smoothly about a cutoff of 390 eV, with Gaussian smearing of 0.2 eV, and energies are taken to zero width. It was relaxed on 10×10×2 (generalised) k-points, and its energy is on 17×17×2 (generalised). The DFT code's search for lower electronic states ran on each final structure, and included magnetic ones. PBEsol, RPBE and LDA repeated the highest points and the end as single points on r²SCAN's structures, at 390, 390 and 390 eV. The structures were scaled by 0.991 for PBEsol, 1.004 for RPBE and 0.985 for LDA, which brings the pure host to that functional's own volume. There is no spin–orbit coupling, and no vibration or temperature. Neighbours are listed out to 2.87 Å, or to 1.22 times the nearest one's distance if that is more.", "known_errors": "The energy of slip hasn't been checked against measurements. Cells half as long again moved six curves' tops by 0.3% on average. A search on a wider grid, with about four times the points, found no lower unbroken path for any of 20 curves drawn at random.", "doubts": ["Some of these results are doubtful; see the notes after them."], "geometry_r2SCAN": {"vector_in_the_printed_cells_ang": [-1.666, -0.962, 0.0], "its_length_ang": 1.924, "gap_between_the_atomic_planes_ang": 1.36}, "straight_path": {"highest_energy_mJ_per_m2": {"r2SCAN": 2759, "PBEsol": 2788, "RPBE": 2579, "LDA": 2862}, "agreement": "The methods agree on the sign. They span 283, or 10% of their mean size.", "its_share_of_the_vector": 1.0, "remark": "The energy rises to the end, so no barrier holds the fault there.", "steepest_slope_r2SCAN_GPa": 24.09, "curve_r2SCAN": {"share_of_the_vector": [0.1, 0.2, 0.3, 0.4, 0.5, 0.6, 0.7, 0.8, 0.9, 1.0], "energy_mJ_per_m2": [154, 519, 971, 1426, 1834, 2169, 2425, 2609, 2721, 2759], "restoring_stress_GPa": [14.75, 22.22, 24.09, 22.73, 19.43, 15.3, 11.32, 7.63, 3.89, 0.0], "expansion_along_the_normal_ang": [0.02, 0.06, 0.11, 0.16, 0.2, 0.22, 0.23, 0.23, 0.23, 0.23], "shortest_distance_across_the_plane_ang": ["Zr–C 2.30", "Zr–C 2.28", "Zr–C 2.27", "Zr–C 2.27", "Zr–C 2.28", "Zr–C 2.30", "Zr–C 2.32", "Zr–C 2.35", "Zr–C 2.40", "Zr–C 2.46"]}, "at_the_highest_point_r2SCAN": {"on_the_coarser_mesh_mJ_per_m2": 2741, "nearest_inequivalent_atoms": [{"element": "Zr", "height_ang": -3.49, "neighbours_ang": "3 C at 2.342, 3 C at 2.368", "bader_charge_e": 2.0}, {"element": "C", "height_ang": -2.1, "neighbours_ang": "3 Zr at 2.342, 3 Zr at 2.368, 1 C at 2.872", "bader_charge_e": -2.01}, {"element": "Zr", "height_ang": -0.77, "neighbours_ang": "3 C at 2.342, 3 C at 2.462", "bader_charge_e": 1.93}, {"element": "C", "height_ang": 0.77, "neighbours_ang": "3 Zr at 2.406, 3 Zr at 2.462, 1 C at 2.872", "bader_charge_e": -1.87}, {"element": "Zr", "height_ang": 2.21, "neighbours_ang": "3 C at 2.338, 3 C at 2.406", "bader_charge_e": 2.0}, {"element": "C", "height_ang": 3.54, "neighbours_ang": "3 Zr at 2.338, 3 Zr at 2.376", "bader_charge_e": -2.01}], "cell_ang": [[3.332, 0.0, 0.0], [1.666, 2.885, 0.0], [-1.666, 0.962, 21.989]], "atoms_ang": ["C 3.332 1.924 0.724", "Zr 1.666 0.962 2.082", "C 1.666 2.885 3.446", "Zr 3.332 1.924 4.794", "C 1.666 0.962 6.169", "Zr 1.666 2.885 7.505", "C 3.332 1.924 8.887", "Zr 1.666 0.962 10.222", "C 0.000 1.924 11.759", "Zr 1.666 0.962 13.205", "C 1.666 2.885 14.533", "Zr 0.000 1.924 15.928", "C 1.666 0.962 17.264", "Zr 1.666 2.885 18.644", "C 0.000 1.924 19.990", "Zr 1.666 0.962 21.359"]}}, "free_path": {"highest_energy_mJ_per_m2": {"r2SCAN": 2723, "PBEsol": 2768, "RPBE": 2545, "LDA": 2845}, "agreement": "The methods agree on the sign. They span 300, or 11% of their mean size.", "its_share_of_the_vector": 0.92, "curve_r2SCAN": {"share_of_the_vector": [0.1, 0.2, 0.3, 0.4, 0.5, 0.6, 0.7, 0.8, 0.9, 0.92, 1.0], "energy_mJ_per_m2": [154, 519, 970, 1425, 1834, 2168, 2425, 2608, 2721, 2723, 2633], "restoring_stress_GPa": [14.74, 22.15, 24.06, 22.72, 19.41, 15.3, 11.32, 7.63, 3.84, -0.07, -12.31], "expansion_along_the_normal_ang": [0.02, 0.06, 0.11, 0.16, 0.2, 0.22, 0.23, 0.23, 0.23, 0.23, 0.25], "move_to_the_side_ang": [0.0, 0.0, 0.0, 0.0, 0.0, 0.0, 0.0, -0.01, -0.04, -0.31, -0.67], "shortest_distance_across_the_plane_ang": ["Zr–C 2.30", "Zr–C 2.28", "Zr–C 2.27", "Zr–C 2.27", "Zr–C 2.28", "Zr–C 2.30", "Zr–C 2.32", "Zr–C 2.35", "Zr–C 2.38", "Zr–C 2.27", "Zr–C 2.17"]}, "at_the_highest_point_r2SCAN": {"on_the_coarser_mesh_mJ_per_m2": 2710, "nearest_inequivalent_atoms": [{"element": "Zr", "height_ang": -3.49, "neighbours_ang": "1 C at 2.338, 1 C at 2.343, 1 C at 2.348, 1 C at 2.360, 1 C at 2.368, 1 C at 2.375", "bader_charge_e": 2.0}, {"element": "C", "height_ang": -2.11, "neighbours_ang": "1 Zr at 2.321, 1 Zr at 2.340, 2 Zr at 2.359, 1 Zr at 2.368, 1 Zr at 2.375", "bader_charge_e": -2.01}, {"element": "Zr", "height_ang": -0.78, "neighbours_ang": "1 C at 2.270, 1 C at 2.321, 1 C at 2.340, 1 C at 2.358, 1 C at 2.574, 1 C at 2.603", "bader_charge_e": 1.92}, {"element": "C", "height_ang": 0.78, "neighbours_ang": "1 Zr at 2.270, 1 Zr at 2.335, 1 Zr at 2.403, 1 Zr at 2.470, 1 Zr at 2.574, 1 Zr at 2.603", "bader_charge_e": -1.86}, {"element": "Zr", "height_ang": 2.21, "neighbours_ang": "1 C at 2.308, 2 C at 2.337, 1 C at 2.368, 1 C at 2.403, 1 C at 2.470", "bader_charge_e": 2.0}, {"element": "C", "height_ang": 3.54, "neighbours_ang": "1 Zr at 2.308, 1 Zr at 2.338, 2 Zr at 2.367, 1 Zr at 2.375, 1 Zr at 2.383", "bader_charge_e": -2.01}], "cell_ang": [[3.332, 0.0, 0.0], [1.666, 2.885, 0.0], [-0.02, -1.581, 21.993]], "atoms_ang": ["C 3.369 1.859 0.715", "Zr 1.703 0.898 2.075", "C 3.368 -0.063 3.437", "Zr 3.367 1.863 4.787", "C 1.701 0.900 6.161", "Zr 3.364 -0.055 7.499", "C 3.369 1.859 8.880", "Zr 1.690 0.920 10.211", "C 1.713 -0.735 11.764", "Zr 1.664 1.273 13.202", "C 3.351 0.274 14.530", "Zr 1.679 -0.677 15.924", "C 1.683 1.239 17.261", "Zr 3.348 0.279 18.639", "C 1.683 -0.684 19.986", "Zr 1.683 1.239 21.353"]}}, "energy_at_the_straight_path's_end_mJ_per_m2": {"r2SCAN": 2759, "PBEsol": 2788, "RPBE": 2579, "LDA": 2862}, "perfect_crystal_r2SCAN": {"space_group": "Fm-3m (225)", "unstrained_cell_to_which_the_indices_refer": {"a_ang": 4.712, "b_ang": 4.712, "c_ang": 4.712, "alpha": 90.0, "beta": 90.0, "gamma": 90.0}, "bulk_modulus_at_fixed_shape_and_sites_GPa": 230, "atoms": [{"element": "C", "neighbours_ang": "6 Zr at 2.356", "bader_charge_e": -2.0}, {"element": "Zr", "neighbours_ang": "6 C at 2.356", "bader_charge_e": 2.0}]}, "notes_on_the_results": {"doubts": ["The free path ends 0.67 Å to one side of the vector, so it leads to another fault."]}, "run_times": ["r²SCAN relaxation of the perfect crystal, in the DFT code (2 atoms): 15 s on 8 vCPUs (AMD EPYC).", "a search of paths of slip on the learned potential PET-MAD (10 atoms): 22 s on 16 vCPUs (Intel Xeon).", "r²SCAN single points of the perfect crystal, in the DFT code (16 atoms): 348 s on 8 vCPUs (Intel Xeon).", "r²SCAN relaxations and single points along a slip, in the DFT code, 4 runs (16 atoms): 278 to 3,232 s each on 16 vCPUs (AMD EPYC 9755, Intel Xeon).", "PBEsol search for the perfect crystal's volume, in the DFT code (2 atoms): 8 s on 8 vCPUs (AMD EPYC 9755).", "PBEsol single points on r²SCAN's structures, in the DFT code (16 atoms): 404 s on 16 vCPUs (Intel Xeon).", "RPBE search for the perfect crystal's volume, in the DFT code (2 atoms): 9 s on 8 vCPUs (AMD EPYC 9755).", "RPBE single points on r²SCAN's structures, in the DFT code (16 atoms): 187 s on 16 vCPUs (Intel Xeon).", "LDA search for the perfect crystal's volume, in the DFT code (2 atoms): 9 s on 8 vCPUs (AMD EPYC 9755).", "LDA single points on r²SCAN's structures, in the DFT code (16 atoms): 188 s on 16 vCPUs (Intel Xeon 6975P-C)."]}